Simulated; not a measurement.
{"series": "Single impacts of Xe on bare monoclinic HfO₂(-111), along the normal, aimed at a point 0.1 Å from the highest Hf atom", "what_changes": "the impact's energy", "about": "These values are gathered from the members' own records, and the series may have further members that aren't given here. A pair of members is compared in the methods that have both. The methods disagree on it if two put it in opposite orders, each by more than any stated margin, and it's otherwise too close to tell if one is within that margin. Signs are counted likewise. A percentage is null where the mean size is within the margin. Agreement between methods doesn't show that they're right.", "quantities": [{"quantity": "the share of its energy that the projectile takes away, in %", "methods_and_checks": ["Each value is from one trajectory of a neutral atom into a slab at rest, by Born–Oppenheimer dynamics in VASP in the functional that is named. It hasn't been checked against measurements. The periodic cells are small, which can change what leaves and the damage. Such cells were tested against much larger ones with Ar, on a learned potential. Where either cell lost an atom off its top, both lost as many in about 70%. The counts of broken bonds differed by 28% of their mean. Bonds are judged by distance."], "members": [{"member": "25 eV", "note": "In r²SCAN: The Xe is reflected, and keeps 2.53 eV (10.1% of its energy). Nothing else leaves within 493 fs. No bond is left broken or new. Its own record lists a doubt.", "r²SCAN": 10.1}, {"member": "50 eV", "note": "In r²SCAN: The Xe is reflected, and keeps 3.30 eV (6.6% of its energy). Nothing else leaves within 484 fs. No bond is left broken or new.", "r²SCAN": 6.6}]}, {"quantity": "the projectile's greatest depth beneath the host's highest atom, in Å", "methods_and_checks": ["Each value is from one trajectory of a neutral atom into a slab at rest, by Born–Oppenheimer dynamics in VASP in the functional that is named. It hasn't been checked against measurements."], "members": [{"member": "25 eV", "note": "Its own record lists a doubt.", "r²SCAN": -0.78}, {"member": "50 eV", "r²SCAN": -0.56}]}, {"quantity": "the greatest kinetic energy of any of the slab's atoms, in eV", "methods_and_checks": ["Each value is from one trajectory of a neutral atom into a slab at rest, by Born–Oppenheimer dynamics in VASP in the functional that is named. It hasn't been checked against measurements."], "members": [{"member": "25 eV", "note": "Its own record lists a doubt.", "r²SCAN": 14.96}, {"member": "50 eV", "r²SCAN": 35.48}]}, {"quantity": "the potential energy at the step with the greatest force on the projectile, in eV", "methods_and_checks": ["Single points in VASP on structures from one r²SCAN trajectory for each member, counted from the slab at rest and the projectile far away. All the methods share those structures, and what an impact leaves is partly chance, so their agreement doesn't make a jump between members a trend. No such energy has been checked against a measurement."], "members": [{"member": "25 eV", "note": "Its own record lists a doubt.", "r²SCAN": 16.31, "r²SCAN+rVV10": 16.03, "PBEsol": 15.35, "RPBE": 17.07}, {"member": "50 eV", "r²SCAN": 31.43, "r²SCAN+rVV10": 31.14, "PBEsol": 30.1, "RPBE": 32.19, "HSE06": 31.15}], "agreement": {"margin": 0.2, "all methods": {"on_each_member's_sign": {"agree": 2, "disagree": 0}, "on_each_pair's_order": {"agree": 1, "disagree": 0}}, "r²SCAN+rVV10 against r²SCAN": {"on_each_member's_sign": {"agree": 2, "disagree": 0}, "on_each_pair's_order": {"agree": 1, "disagree": 0}, "mean_difference": -0.285, "mean_absolute_difference_as_percent_of_the_mean_size": 1.2, "mean_absolute_difference_in_changes_between_members_as_percent_of_their_mean_size": 0.1}, "PBEsol against r²SCAN": {"on_each_member's_sign": {"agree": 2, "disagree": 0}, "on_each_pair's_order": {"agree": 1, "disagree": 0}, "mean_difference": -1.14, "mean_absolute_difference_as_percent_of_the_mean_size": 4.8, "mean_absolute_difference_in_changes_between_members_as_percent_of_their_mean_size": 2.4}, "RPBE against r²SCAN": {"on_each_member's_sign": {"agree": 2, "disagree": 0}, "on_each_pair's_order": {"agree": 1, "disagree": 0}, "mean_difference": 0.76, "mean_absolute_difference_as_percent_of_the_mean_size": 3.2, "mean_absolute_difference_in_changes_between_members_as_percent_of_their_mean_size": 0.0}}}]}